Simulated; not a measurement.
{"property": "nucleation of a metal on a surface: a small cluster, flat against heaped", "metal": "Sb", "atoms": 2, "substrate": "TiN(111), with a full layer of O in the places of the next N", "series": ["Sb clusters on TiN(111), with a full layer of O in the places of the next N, by the number of atoms", "Clusters of 2 atoms on TiN(111), with a full layer of O in the places of the next N, by the metal", "Clusters of 2 Sb atoms, by the substrate"], "slab": "The slab was cut from the bulk crystal, with 7 atomic layers, of which 4 are Ti. The lowest 3 are held at the bulk's places. A held layer of O covers its back. Its cell has 108 atoms. The full, ordered layer is an idealised ending.", "method": "Plane-wave PAW DFT, with a dipole correction, a 3×3 k-mesh and 0.15 eV of Gaussian smearing, from which the energies are extrapolated to none. r²SCAN+rVV10 (cutoff 570 eV) chose the structures. RPBE (510 eV) and PBEsol (510 eV) relaxed those again wherever they give a value, with no wider search. All are on r²SCAN+rVV10's lattice. In the DFT code each final energy had a search for lower electronic states with collinear spins, which doesn't try every magnetic order. There is no spin–orbit, zero-point or thermal term, and no vibrations were calculated. The free atom is in each method's lowest state, which needn't be the real atom's.", "search": "The learned potentials PET-MAD-S v1.6.0 and PET-OMat-S v1.0.0 (with D3) and a third one relaxed 350 random, grown and altered starts, and any that split or came within 4.3 Å of its periodic image was dropped. r²SCAN+rVV10 at 450 eV on a 2×2 k-mesh shifted off Γ began to relax 10 of their low structures, and went on with 6, of which 3 had the full settings. A potential also chose some of the relaxations' steps, but every structure here ends on DFT's own forces (at most 0.06 eV/Å, or 0.08 in the other relaxed methods).", "definitions": "A cluster is heaped if an atom sits on top of others, or stands over 1.2 Å above one and clearly further from the slab, so an upright one counts. Any other is called flat, and can be tilted, puckered or even three-dimensional. Either may be a saddle. One under which a bond of the slab has parted counts apart, as reacted. Reactions, alloying and defects weren't searched for. But for their difference, the energies are of the lower of flat and heaped, and a positive binding is a gain.", "known_errors": "This method missed our own marks against measurements. In r²SCAN+rVV10, dimers' binding on metals had a median error of 47% (0.09 eV; always guessing the measured median gives 34%), too strong in 6 of 14, with the right sign in 10 of 11 changes over 0.1 eV. Lone atoms' binding, nearly all on metals, had a median error of 26% (0.53 eV; always guessing the measured median gives 15%), too strong in 21 of 26, with the right sign in 48 of 62 changes over 0.1 eV. Whether the flat cluster of six is the lower gave the observed wetting in 50 of 59 pairs, and wrongly said 'wets' in 9 and 'does not wet' in 0, while guessing that metals alone are wetted gets 50. No nitride, silica or passivated face was among these. A search of twice the effort from another seed, on 25 random pairs of this sort, ended over 0.1 eV lower for 8 of 129 structures and as much higher for 1 (by at most 1.2 eV, or 11% of that one's binding against free atoms). It found 6 forms that the first hadn't, and missed 3. With a denser mesh (and a metal one layer thicker) or a wider sheet, the binding per atom of 12 clusters of four against free atoms moved by at most 0.09 eV (2%). Heaped less flat moved by at most 0.11 eV (10% of its mean size), but for one case whose new search missed the lowest heap, by 2.0 eV.", "energies_eV": {"binding per atom, against lone adatoms": {"r²SCAN+rVV10": 1.04, "RPBE": 1.02, "PBEsol": 0.94}, "binding of the last atom, against a lone adatom": {"r²SCAN+rVV10": 2.09, "RPBE": 2.03, "PBEsol": 1.88}, "binding per atom, against free atoms": {"r²SCAN+rVV10": 1.69, "RPBE": 1.25, "PBEsol": 1.98}}, "agreement_on_the_sign": {"binding per atom, against lone adatoms": "all 3 methods agree"}, "forms_not_found": {"heaped": "Of the heaped structures that r²SCAN+rVV10 followed, 2 became flat."}, "structures_in_r²SCAN+rVV10": {"surface_cell_ang": [[10.35, 0.0], [-5.17, 8.96]], "flat": {"shape": "a line", "raised_atoms": 0, "distances_between_neighbours_ang": [2.68], "each_atom's_nearest_in_the_slab_ang": ["O 2.05", "O 2.05"], "heights_over_the_clean_slab's_highest_atom_but_H_ang": [2.19, 2.19], "largest_move_of_a_slab_atom_but_H_ang": 0.15, "bader_charge_e": 1.28, "atoms'_Hirshfeld_moments_muB": [0.0, 0.0], "moment_of_the_cell_muB": 0.0, "work_function_eV": 4.17, "binding_within_the_cluster_lifted_off_and_frozen_eV": 2.59, "binding_of_that_frozen_cluster_to_the_slab_eV": 0.78, "distance_to_its_periodic_image_ang": 8.1, "atoms_from_its_middle_ang": ["Sb 0.00 -1.34 0.00", "Sb 0.00 1.34 0.00"], "nearest_slab_atoms_ang": ["O 0.10 -1.47 -2.05", "O 0.10 1.47 -2.05"]}}, "lone_adatom": {"binding_against_the_free_atom_eV": {"r²SCAN+rVV10": 0.64, "RPBE": 0.23, "PBEsol": 1.04}, "in_r²SCAN+rVV10": {"each_atom's_nearest_in_the_slab_ang": ["O 2.05, O 2.05"], "heights_over_the_clean_slab's_highest_atom_but_H_ang": [1.72], "largest_move_of_a_slab_atom_but_H_ang": 0.23, "bader_charge_e": 1.3, "atoms'_Hirshfeld_moments_muB": [0.8], "moment_of_the_cell_muB": 0.9, "work_function_eV": 4.32}}, "free_atom's_unpaired_electrons": {"r²SCAN+rVV10": 3.0, "RPBE": 3.0, "PBEsol": 3.0}, "clean_slab_in_r²SCAN+rVV10": {"work_function_eV": 5.64}, "run_times": ["relaxations with a learned potential, and not DFT, 5 runs (109 to 110 atoms): 1 to 12 s each on one shared H100.", "search for a cluster's structures on the learned potential PET-MAD-S v1.6.0, 2 runs (109 to 110 atoms): 120 to 322 s each on 8 vCPUs (AMD EPYC, Intel Xeon).", "search for a cluster's structures on the learned potential PET-OMat-S v1.0.0, 2 runs (109 to 110 atoms): 77 to 474 s each on 8 vCPUs (AMD EPYC, Intel Xeon).", "r²SCAN+rVV10 points of a first look at a cluster, in the DFT code, 4 runs (109 to 110 atoms): 91 to 194 s each on 8 vCPUs (AMD EPYC 9755, Intel Xeon).", "r²SCAN+rVV10 points of a first look at a cluster (first steps chosen on PET-MAD-S v1.6.0, corrected to them), in the DFT code, 7 runs (109 to 110 atoms): 94 to 334 s each on 8 vCPUs (AMD EPYC, AMD EPYC 9755, Intel Xeon).", "r²SCAN+rVV10 points of a first look at a cluster (first steps chosen on PET-OMat-S v1.0.0, corrected to them), in the DFT code, 7 runs (109 to 110 atoms): 81 to 278 s each on 8 vCPUs (AMD EPYC, AMD EPYC 9755, Intel Xeon).", "r²SCAN+rVV10 points that relax a cluster, with the search for lower states (first steps chosen on PET-MAD-S v1.6.0, corrected to them), in the DFT code, 4 runs (109 to 110 atoms): 383 to 2,046 s each on 32 vCPUs (AMD EPYC, Intel Xeon).", "RPBE points that relax a cluster, with the search for lower states (first steps chosen on PET-MAD-S v1.6.0, corrected to them), in the DFT code (110 atoms): 660 s on 32 vCPUs (Intel Xeon).", "PBEsol points that relax a cluster, with the search for lower states (first steps chosen on PET-MAD-S v1.6.0, corrected to them), in the DFT code (110 atoms): 278 s on 32 vCPUs (AMD EPYC).", "r²SCAN+rVV10 single points of a cluster lifted off its slab, with the search for lower states, in the DFT code (2 atoms): 159 s on 8 vCPUs (Intel Xeon).", "r²SCAN+rVV10 relaxation of a clean slab (108 atoms): 559 s on 16 vCPUs (AMD EPYC).", "test of whether clusters break a slab's bonds, on the learned potential PET-MAD-S v1.6.0 (112 atoms): 91 s on 4 vCPUs (Intel Xeon).", "test of whether clusters break a slab's bonds, on the learned potential PET-OMat-S v1.0.0 (112 atoms): 141 s on 4 vCPUs (AMD EPYC).", "drawing of a cluster's random starts, 14 runs (109 to 114 atoms): 2 to 6 s each on 4 vCPUs (AMD EPYC, Intel Xeon).", "r²SCAN+rVV10 points that relax a cluster (first steps chosen on PET-OMat-S v1.0.0, corrected to them), in the DFT code (109 atoms): 191 s on 8 vCPUs (AMD EPYC 9755).", "r²SCAN+rVV10 points that relax a cluster, with the search for lower states (first steps chosen on PET-OMat-S v1.0.0, corrected to them), in the DFT code (109 atoms): 2,671 s on 32 vCPUs (Intel Xeon).", "RPBE relaxation of a clean slab, 2 runs (108 atoms): 32 to 301 s each on 16 vCPUs (AMD EPYC).", "RPBE points that relax a cluster, with the search for lower states (first steps chosen on PET-OMat-S v1.0.0, corrected to them), in the DFT code (109 atoms): 436 s on 32 vCPUs (Intel Xeon).", "PBEsol relaxation of a clean slab, 2 runs (108 atoms): 33 to 298 s each on 16 vCPUs (AMD EPYC).", "PBEsol points that relax a cluster, with the search for lower states (first steps chosen on PET-OMat-S v1.0.0, corrected to them), in the DFT code (109 atoms): 281 s on 32 vCPUs (AMD EPYC).", "r²SCAN+rVV10 single point of a clean slab, with the search for lower states, in the DFT code (108 atoms): 525 s on 16 vCPUs (AMD EPYC).", "r²SCAN+rVV10 states of a free atom in the DFT code (1 atoms): 58 s on 8 vCPUs (AMD EPYC).", "RPBE single point of a clean slab, with the search for lower states, in the DFT code (108 atoms): 273 s on 16 vCPUs (AMD EPYC).", "RPBE states of a free atom in the DFT code (1 atoms): 24 s on 8 vCPUs (Intel Xeon).", "PBEsol single point of a clean slab, with the search for lower states, in the DFT code (108 atoms): 321 s on 16 vCPUs (AMD EPYC).", "PBEsol states of a free atom in the DFT code (1 atoms): 46 s on 8 vCPUs (Intel Xeon)."]}